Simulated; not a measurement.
{"material": "R-3m HgIn(10-14) on I4₁/amd ZrSiO₄(110)", "family": "metals on semiconductors and insulators", "design": {"substrate": "ZrSiO4", "film": "HgIn", "fit": 1}, "method": "One abrupt interface between two stoichiometric slabs in vacuum, at 0 K, with the film strained to the substrate. Indices are on the axes of each space group's standard setting. Each crystal was relaxed beforehand in r²SCAN+rVV10 in VASP. The learned potential PET-MAD ranked its faces and endings, and with D3 chose the arrangement, and but for magnetic metals and some other magnets set the film's thinning and inner displacements and each slab's far face, which DFT holds as they are. r²SCAN+rVV10 in our DFT code (PAW, 480 eV, dipole correction) relaxed up to 6 Å on each side of the interface, and the same atoms of each slab alone, for up to three pairs of endings. The values are those of the pair with the highest work of separation less the cost of its two cuts, which is the potential's less what the bare slabs gain in DFT. Band edges are those of the unstrained bulk crystals in HSE06, plus any spin–orbit shift from r²SCAN in VASP, lined up by the atoms' potentials in each slab's middle, and followed to the interface along any field there.", "check_against_measurements": {"summary": "The barriers were compared with published measurements on 249 pairs, whatever face was measured and with a pair's two barriers related by its measured gap, and were 0.45 eV off for electrons and 0.53 for holes (root mean square), with the largest misses on wide gaps. Their differences between two substrates under one metal beat predicting none, though for electrons only narrowly without the gaps of over 5 eV, but those between two metals on one substrate didn't: they were 0.44 eV off against 0.38, though 70% of those measured at 0.2 eV or more had the right sign. The works were compared with those of 62 pairs, mostly from liquid drops on ceramics or glass and then raised by 28% (the median by which the solid metals' calculated surface energies exceed their liquids' measured surface tensions), and were 0.76 J/m² too high on average, most of all on nitrides, SiC and diamond, and their differences were worse than predicting none (1.04 against 0.54 J/m²). The dipole is unchecked. Where two metals' barriers were calculated to differ by 0.65 eV or more, the measured difference was typically a third of that, so a ranking of metals is the calculation's, and may not hold in real contacts. The 25 electron barriers that were calculated at 0.6 eV or less, with 1.5 eV or more for holes, were 0.5 eV too low on average. About a fifth of the library was added after this comparison: most of its magnets, ordered alloys and semimetals, every crystal of over 24 atoms, and those with Pr, Nd or a noble gas. Eleven electron barriers with those metals, seven of them Cr's, were then 0.77 eV off, or 0.43 without Cr on BN, which was 2.2 eV too low. Three more were stopped unfinished.", "properties": {"electron barrier": {"bar": "missed, with an error in a change of substrate of 0.63 eV, against a bar of 0.40 and 1.31 for predicting no change", "least_change_taken_as_resolved": "0.65 eV"}, "hole barrier": {"bar": "missed, with an error in a change of substrate of 0.80 eV, against a bar of 0.40 and 1.71 for predicting no change", "least_change_taken_as_resolved": "0.8 eV"}}, "failed": {"a barrier's change between two metals on one substrate": "an error of 0.44 eV, against a bar of 0.40 and 0.38 for predicting no change", "work of separation": "an error in a change of 1.04 J/m², against a bar of 0.45 and 0.54 for predicting no change"}}, "known_limit": "Against measurements of liquid metals on crystals with a gap, this method's works of separation did worse than predicting no change. They are those of ideal, clean faces, and can be many times the measured ones, above all on diamond, SiC and nitrides.", "warnings": ["Nothing tests how far the two crystals would react in time, or whether this interface could be grown. Other faces, endings or oxygen contents can give very different values."], "caution": "Some of these results are doubtful; see the notes after them.", "substrate": {"formula": "ZrSiO4", "space_group": "I4_1/amd", "lattice_lengths_A": [6.605, 6.605, 5.99], "face": "(110)", "cells_in_the_ending": 1, "outer_planes_before_relaxing": "O₂, ZrSi at 0.9 Å, O₂ at 1.7 Å, O₂ at 2.3 Å", "on_the_relaxed_bare_face": "each element's outermost atom lies at a depth of 0.0 Å for O, 0.8 Å for Si and 1.0 Å for Zr", "hse06_gap_eV": 6.49, "r2scan_rvv10_gap_without_spin_orbit_coupling_eV": 5.27, "spin_orbit_coupling_included": true, "bare_ionisation_energy_eV": 9.27, "bare_electron_affinity_eV": 2.78}, "film": {"formula": "HgIn", "space_group": "R-3m", "lattice_lengths_A": [3.67, 3.67, 12.975], "face": "(10-14)", "cells_in_the_ending": 1, "outer_planes_before_relaxing": "HgIn, HgIn at 2.3 Å", "on_the_relaxed_bare_face": "each element's outermost atom lies at a depth of 0.0 Å for Hg and 0.2 Å for In", "note": "The lattice lengths are the unstrained crystal's, and the bare levels the strained film's.", "bare_work_function_eV": 4.21}, "fit": "5 cells of HgIn(10-14) on 4 of ZrSiO₄(110), with [20-2-1] along [001], in 111.9 Å² and 252 atoms; the film is strained by +1.8% and −1.1% in the plane and −0.4% along its normal", "values": {"electron_barrier_eV": 1.55, "hole_barrier_eV": 4.94, "work_of_separation_J_per_m2": 0.57, "shortest_distance_across_A": 2.28, "interface_dipole_eV": -0.12}, "standard_errors": {}, "definitions": {"electron_barrier_eV": "The substrate's conduction edge less the Fermi level.", "hole_barrier_eV": "The Fermi level less the substrate's valence edge.", "work_of_separation_J_per_m2": "The energy to part the interface into two relaxed slabs, with the film still strained.", "shortest_distance_across_A": "The shortest distance between an atom of the substrate and one of the film.", "interface_dipole_eV": "How far joining raises the film's levels against the substrate's, from where a common vacuum level puts them."}, "search": ["the learned potential PET-MAD, with D3's dispersion, relaxed 32 placings, and has a work of separation of 0.64 J/m² for this one", "ZrSiO₄ ends, before relaxing and in one cell of its face, in O₂, ZrSi at 0.9 Å, O₂ at 1.7 Å, O₂ at 2.3 Å", "HgIn ends, before relaxing and in one cell of its face, in HgIn, HgIn at 2.3 Å"], "other_endings": [], "bonding": "shortest distance across 2.28 Å (In–O, the film's atom first); contacts within 1.17 times their covalent radii and 0.7 Å of both atoms' shortest: In–O 6.3 per nm² at 2.28–2.35 Å, Hg–Zr 4.5 per nm² at 3.06–3.54 Å", "structure": {"cell_A": [[3.233, 5.042, 0.0], [-15.728, 10.084, 0.0], [0.0, 0.0, 44.8]], "symbols": "O O Zr Si O O O O Zr Si O O O O Zr Si O O O O Zr Si O O O O Zr Si O O O O Zr Si O O O O Zr Si O O O O Zr Si O O O O Zr Si O O O O Zr Si O O O O Zr Si O O O O Zr Si O O O O Zr Si O O O O Zr Si O O O O Zr Si O O O O Zr Si O O O O Zr Si O O O O Zr Si O O O O Zr Si O O O O Zr Si O O O O Zr Si O O O O Zr Si O O O O Zr Si O O O O Zr Si O O O O Zr Si O O O O Zr Si O O O O Zr Si O O O O Zr Si O O O O Zr Si O O O O Zr Si O O O O Zr Si O O O O Zr Si O O Hg In Hg In Hg In Hg In Hg In Hg In Hg In Hg In Hg In Hg In Hg In Hg In Hg In Hg In Hg In Hg In Hg In Hg In Hg In Hg In Hg In Hg In Hg In Hg In Hg In Hg In Hg In Hg In Hg In Hg In", "substrate_atoms": 192, "positions_from_the_learned_potential_A": [[-3.67, 6.14, 6.59], [-8.81, 8.98, 6.58], [-7.41, 10.08, 7.62], [-9.02, 7.56, 7.38], [-4.83, 7.28, 8.32], [-7.68, 7.86, 8.33], [-6.54, 5.46, 9.02], [-5.96, 9.67, 9.03], [-6.25, 7.56, 9.85], [-10.18, 10.09, 9.88], [-8.0, 6.4, 10.74], [-4.49, 8.72, 10.73], [-7.27, 8.72, 11.33], [-5.23, 6.41, 11.33], [-9.02, 7.56, 12.2], [-7.41, 10.08, 12.2], [-8.71, 9.65, 13.06], [-3.79, 5.48, 13.06], [-4.94, 8.0, 13.67], [-7.55, 7.12, 13.67], [-10.18, 10.08, 14.53], [-6.25, 7.56, 14.53], [-6.39, 8.93, 15.39], [-6.1, 6.2, 15.39], [-3.33, 6.2, 16.01], [-9.17, 8.93, 16.01], [-5.09, 5.04, 16.87], [-9.02, 7.56, 16.87], [-4.78, 7.12, 17.73], [-7.72, 8.0, 17.73], [-6.56, 5.48, 18.34], [-5.94, 9.65, 18.34], [-6.25, 7.56, 19.2], [-10.18, 10.08, 19.2], [-8.0, 6.39, 20.11], [-4.49, 8.72, 20.09], [-7.25, 8.72, 20.72], [-5.22, 6.4, 20.71], [-9.02, 7.58, 21.54], [-7.39, 10.09, 21.56], [-8.69, 9.66, 22.44], [-3.8, 5.46, 22.46], [-4.91, 7.96, 23.04], [-7.57, 7.2, 23.09], [-7.84, 5.05, 23.81], [-6.2, 7.51, 23.97], [-6.1, 8.88, 24.89], [-6.23, 6.07, 24.71], [-9.22, 6.14, 6.59], [-11.13, 14.02, 6.58], [-12.96, 10.08, 7.62], [-11.34, 12.6, 7.38], [-10.37, 7.28, 8.32], [-9.99, 12.9, 8.33], [-8.86, 10.5, 9.02], [-11.51, 9.67, 9.03], [-11.8, 7.56, 9.85], [3.23, 5.04, 9.88], [-10.32, 11.45, 10.74], [-10.04, 8.72, 10.73], [-12.81, 8.72, 11.33], [-7.54, 11.45, 11.33], [-11.34, 12.61, 12.2], [-12.95, 10.08, 12.2], [-14.26, 9.65, 13.06], [-6.1, 10.52, 13.06], [-10.49, 8.0, 13.67], [-9.87, 12.17, 13.67], [3.23, 5.04, 14.53], [-8.56, 12.61, 14.53], [-11.94, 8.93, 15.39], [-8.42, 11.24, 15.39], [-8.88, 6.2, 16.01], [-11.48, 13.97, 16.01], [-7.41, 10.08, 16.87], [-11.34, 12.61, 16.87], [-10.33, 7.12, 17.73], [-10.03, 13.04, 17.73], [-8.88, 10.52, 18.34], [-11.48, 9.65, 18.34], [-8.56, 12.61, 19.2], [3.23, 5.04, 19.2], [-10.32, 11.44, 20.09], [-10.03, 8.73, 20.09], [-12.82, 8.72, 20.72], [-7.53, 11.45, 20.71], [-11.35, 12.6, 21.53], [-12.95, 10.09, 21.56], [-14.26, 9.66, 22.44], [-6.1, 10.53, 22.46], [-10.51, 8.0, 23.02], [-9.92, 12.21, 23.06], [-10.16, 10.1, 23.82], [-11.83, 7.62, 23.93], [-11.89, 9.05, 24.7], [-8.54, 11.28, 24.79], [-11.53, 11.18, 6.59], [-0.95, 3.94, 6.58], [0.46, 5.04, 7.62], [-1.16, 2.52, 7.38], [-12.69, 12.32, 8.32], [0.18, 2.82, 8.33], [-14.41, 10.5, 9.02], [1.9, 4.63, 9.03], [1.62, 2.52, 9.85], [-2.32, 5.04, 9.88], [-0.14, 1.36, 10.74], [-12.36, 13.76, 10.73], [0.6, 3.68, 11.33], [-13.09, 11.45, 11.33], [-1.16, 2.52, 12.2], [0.46, 5.04, 12.2], [-0.85, 4.6, 13.06], [-11.65, 10.52, 13.06], [-12.81, 13.04, 13.67], [0.31, 2.08, 13.67], [-2.32, 5.04, 14.53], [1.62, 2.52, 14.53], [1.47, 3.89, 15.39], [-13.97, 11.24, 15.39], [-11.19, 11.24, 16.01], [-1.3, 3.89, 16.01], [-12.95, 10.08, 16.87], [-1.16, 2.52, 16.87], [-12.64, 12.17, 17.73], [0.15, 2.96, 17.73], [-14.42, 10.52, 18.34], [1.93, 4.6, 18.34], [1.62, 2.52, 19.2], [-2.32, 5.04, 19.2], [-0.14, 1.36, 20.09], [-12.36, 13.77, 20.1], [0.6, 3.67, 20.71], [-13.11, 11.45, 20.71], [-1.16, 2.51, 21.52], [0.45, 5.04, 21.56], [-0.86, 4.6, 22.42], [-11.66, 10.54, 22.43], [-12.81, 13.03, 23.07], [0.27, 2.13, 23.06], [-15.71, 10.1, 23.83], [1.58, 2.59, 23.95], [1.53, 4.02, 24.72], [-14.13, 11.28, 24.81], [-1.35, 1.09, 6.59], [-3.26, 8.98, 6.58], [-5.09, 5.04, 7.62], [-3.47, 7.56, 7.38], [-2.51, 2.24, 8.32], [-2.13, 7.86, 8.33], [-0.99, 5.46, 9.02], [-3.65, 4.63, 9.03], [-3.93, 2.52, 9.85], [-4.63, 10.09, 9.88], [-2.45, 6.4, 10.74], [-2.18, 3.68, 10.73], [-4.95, 3.68, 11.33], [0.32, 6.41, 11.33], [-3.47, 7.56, 12.2], [-5.09, 5.04, 12.2], [-6.39, 4.6, 13.06], [1.76, 5.48, 13.06], [-2.63, 2.96, 13.67], [-2.0, 7.12, 13.67], [-4.63, 10.08, 14.53], [-0.7, 7.56, 14.53], [-4.08, 3.89, 15.39], [-0.55, 6.2, 15.39], [-1.01, 1.15, 16.01], [-3.62, 8.93, 16.01], [0.46, 5.04, 16.87], [-3.47, 7.56, 16.87], [-2.46, 2.08, 17.73], [-2.17, 8.0, 17.73], [-1.01, 5.48, 18.34], [-3.62, 4.6, 18.34], [-0.7, 7.56, 19.2], [-4.63, 10.08, 19.2], [-2.46, 6.39, 20.1], [-2.18, 3.68, 20.09], [-4.94, 3.66, 20.72], [0.3, 6.41, 20.71], [-3.47, 7.55, 21.53], [-5.09, 5.03, 21.55], [-6.41, 4.6, 22.4], [1.76, 5.49, 22.42], [-2.62, 2.9, 23.06], [-2.04, 7.13, 23.09], [-2.34, 5.0, 23.83], [-0.69, 7.49, 23.96], [-3.92, 3.83, 24.83], [-0.66, 6.06, 24.75], [1.44, 3.64, 38.22], [-0.16, 1.12, 37.78], [-11.92, 13.93, 35.73], [-13.5, 11.46, 35.61], [0.2, 1.66, 33.41], [1.81, 4.18, 33.41], [-13.17, 12.23, 31.4], [-14.84, 9.79, 31.08], [-0.39, 0.51, 28.44], [1.35, 2.88, 28.62], [-11.57, 13.35, 26.28], [-12.63, 10.49, 26.29], [-1.7, 5.65, 38.22], [-3.3, 3.13, 37.78], [0.67, 5.86, 35.73], [-0.92, 3.39, 35.61], [-2.95, 3.67, 33.41], [-1.33, 6.2, 33.41], [0.08, 4.61, 30.9], [-1.72, 2.2, 31.01], [-0.5, 7.29, 28.67], [-1.96, 4.67, 28.51], [-1.17, 2.55, 26.21], [0.47, 5.05, 26.46], [-4.85, 7.67, 38.22], [-6.45, 5.15, 37.78], [-2.48, 7.88, 35.73], [-4.06, 5.41, 35.61], [-6.1, 5.69, 33.41], [-4.48, 8.21, 33.41], [-2.78, 6.58, 30.94], [-4.67, 4.23, 31.18], [-4.02, 9.22, 29.81], [-5.06, 6.45, 29.0], [-3.43, 6.79, 26.36], [-4.99, 4.17, 26.8], [-7.99, 9.69, 38.22], [-9.6, 7.17, 37.78], [-5.62, 9.9, 35.73], [-7.21, 7.43, 35.61], [-9.24, 7.71, 33.41], [-7.62, 10.23, 33.41], [-6.62, 7.87, 31.3], [-9.16, 6.05, 30.9], [-10.58, 7.02, 28.35], [-8.42, 8.87, 29.2], [-7.53, 5.98, 27.32], [-6.12, 8.82, 27.23], [-11.14, 11.71, 38.22], [-12.74, 9.18, 37.78], [-8.77, 11.91, 35.73], [-10.35, 9.44, 35.61], [-12.39, 9.73, 33.41], [-10.77, 12.25, 33.41], [-9.47, 10.84, 31.12], [-11.27, 8.44, 31.11], [-12.93, 9.13, 28.79], [-11.45, 11.79, 29.1], [-9.07, 8.02, 25.89], [-9.46, 10.83, 26.88]], "relaxed_positions_A": [[-3.67, 6.14, 6.59], [-8.81, 8.98, 6.58], [-7.41, 10.08, 7.62], [-9.02, 7.56, 7.38], [-4.83, 7.28, 8.32], [-7.68, 7.86, 8.33], [-6.54, 5.46, 9.02], [-5.96, 9.67, 9.03], [-6.25, 7.56, 9.85], [-10.18, 10.09, 9.88], [-8.0, 6.4, 10.74], [-4.49, 8.72, 10.73], [-7.27, 8.72, 11.33], [-5.23, 6.41, 11.33], [-9.02, 7.56, 12.2], [-7.41, 10.08, 12.2], [-8.71, 9.65, 13.06], [-3.79, 5.48, 13.06], [-4.94, 8.0, 13.67], [-7.55, 7.12, 13.67], [-10.18, 10.08, 14.53], [-6.25, 7.56, 14.53], [-6.39, 8.93, 15.39], [-6.1, 6.2, 15.39], [-3.33, 6.2, 16.01], [-9.17, 8.93, 16.01], [-5.09, 5.04, 16.87], [-9.02, 7.56, 16.87], [-4.78, 7.12, 17.73], [-7.72, 8.0, 17.73], [-6.56, 5.48, 18.34], [-5.94, 9.65, 18.34], [-6.25, 7.56, 19.2], [-10.18, 10.08, 19.2], [-8.0, 6.41, 20.08], [-4.48, 8.71, 20.06], [-7.24, 8.72, 20.7], [-5.22, 6.4, 20.67], [-9.02, 7.58, 21.56], [-7.39, 10.09, 21.55], [-8.69, 9.66, 22.42], [-3.78, 5.47, 22.41], [-4.91, 7.98, 22.99], [-7.58, 7.2, 23.07], [-7.83, 5.05, 23.81], [-6.19, 7.52, 23.93], [-6.11, 8.89, 24.83], [-6.15, 6.05, 24.62], [-9.22, 6.14, 6.59], [-11.13, 14.02, 6.58], [-12.96, 10.08, 7.62], [-11.34, 12.6, 7.38], [-10.37, 7.28, 8.32], [-9.99, 12.9, 8.33], [-8.86, 10.5, 9.02], [-11.51, 9.67, 9.03], [-11.8, 7.56, 9.85], [3.23, 5.04, 9.88], [-10.32, 11.45, 10.74], [-10.04, 8.72, 10.73], [-12.81, 8.72, 11.33], [-7.54, 11.45, 11.33], [-11.34, 12.61, 12.2], [-12.95, 10.08, 12.2], [-14.26, 9.65, 13.06], [-6.1, 10.52, 13.06], [-10.49, 8.0, 13.67], [-9.87, 12.17, 13.67], [3.23, 5.04, 14.53], [-8.56, 12.61, 14.53], [-11.94, 8.93, 15.39], [-8.42, 11.24, 15.39], [-8.88, 6.2, 16.01], [-11.48, 13.97, 16.01], [-7.41, 10.08, 16.87], [-11.34, 12.61, 16.87], [-10.33, 7.12, 17.73], [-10.03, 13.04, 17.73], [-8.88, 10.52, 18.34], [-11.48, 9.65, 18.34], [-8.56, 12.61, 19.2], [3.23, 5.04, 19.2], [-10.32, 11.46, 20.06], [-10.03, 8.72, 20.07], [-12.81, 8.73, 20.68], [-7.54, 11.45, 20.68], [-11.35, 12.61, 21.54], [-12.95, 10.09, 21.54], [-14.26, 9.66, 22.41], [-6.09, 10.55, 22.44], [-10.5, 8.0, 23.0], [-9.92, 12.23, 23.03], [-10.16, 10.12, 23.83], [-11.83, 7.64, 23.91], [-11.91, 9.09, 24.65], [-8.54, 11.31, 24.77], [-11.53, 11.18, 6.59], [-0.95, 3.94, 6.58], [0.46, 5.04, 7.62], [-1.16, 2.52, 7.38], [-12.69, 12.32, 8.32], [0.18, 2.82, 8.33], [-14.41, 10.5, 9.02], [1.9, 4.63, 9.03], [1.62, 2.52, 9.85], [-2.32, 5.04, 9.88], [-0.14, 1.36, 10.74], [-12.36, 13.76, 10.73], [0.6, 3.68, 11.33], [-13.09, 11.45, 11.33], [-1.16, 2.52, 12.2], [0.46, 5.04, 12.2], [-0.85, 4.6, 13.06], [-11.65, 10.52, 13.06], [-12.81, 13.04, 13.67], [0.31, 2.08, 13.67], [-2.32, 5.04, 14.53], [1.62, 2.52, 14.53], [1.47, 3.89, 15.39], [-13.97, 11.24, 15.39], [-11.19, 11.24, 16.01], [-1.3, 3.89, 16.01], [-12.95, 10.08, 16.87], [-1.16, 2.52, 16.87], [-12.64, 12.17, 17.73], [0.15, 2.96, 17.73], [-14.42, 10.52, 18.34], [1.93, 4.6, 18.34], [1.62, 2.52, 19.2], [-2.32, 5.04, 19.2], [-0.15, 1.37, 20.06], [-12.35, 13.76, 20.07], [0.6, 3.68, 20.68], [-13.12, 11.45, 20.68], [-1.17, 2.52, 21.53], [0.45, 5.04, 21.54], [-0.87, 4.6, 22.39], [-11.64, 10.55, 22.38], [-12.81, 13.03, 23.04], [0.28, 2.14, 23.03], [-15.71, 10.11, 23.83], [1.58, 2.6, 23.93], [1.52, 4.05, 24.67], [-14.13, 11.29, 24.78], [-1.35, 1.09, 6.59], [-3.26, 8.98, 6.58], [-5.09, 5.04, 7.62], [-3.47, 7.56, 7.38], [-2.51, 2.24, 8.32], [-2.13, 7.86, 8.33], [-0.99, 5.46, 9.02], [-3.65, 4.63, 9.03], [-3.93, 2.52, 9.85], [-4.63, 10.09, 9.88], [-2.45, 6.4, 10.74], [-2.18, 3.68, 10.73], [-4.95, 3.68, 11.33], [0.32, 6.41, 11.33], [-3.47, 7.56, 12.2], [-5.09, 5.04, 12.2], [-6.39, 4.6, 13.06], [1.76, 5.48, 13.06], [-2.63, 2.96, 13.67], [-2.0, 7.12, 13.67], [-4.63, 10.08, 14.53], [-0.7, 7.56, 14.53], [-4.08, 3.89, 15.39], [-0.55, 6.2, 15.39], [-1.01, 1.15, 16.01], [-3.62, 8.93, 16.01], [0.46, 5.04, 16.87], [-3.47, 7.56, 16.87], [-2.46, 2.08, 17.73], [-2.17, 8.0, 17.73], [-1.01, 5.48, 18.34], [-3.62, 4.6, 18.34], [-0.7, 7.56, 19.2], [-4.63, 10.08, 19.2], [-2.46, 6.4, 20.07], [-2.17, 3.68, 20.06], [-4.93, 3.67, 20.69], [0.3, 6.41, 20.68], [-3.46, 7.56, 21.53], [-5.08, 5.04, 21.54], [-6.41, 4.6, 22.36], [1.77, 5.5, 22.38], [-2.62, 2.91, 23.02], [-2.04, 7.16, 23.06], [-2.33, 5.02, 23.84], [-0.69, 7.52, 23.94], [-3.91, 3.88, 24.79], [-0.68, 6.09, 24.73], [1.42, 3.5, 38.2], [-0.18, 0.98, 37.76], [-11.94, 13.79, 35.71], [-13.52, 11.32, 35.58], [0.17, 1.52, 33.39], [1.79, 4.04, 33.39], [-13.16, 12.31, 31.34], [-14.57, 9.69, 31.07], [-0.29, 0.53, 28.52], [1.44, 2.94, 28.58], [-11.59, 13.46, 26.28], [-12.62, 10.57, 26.33], [-1.73, 5.52, 38.2], [-3.33, 2.99, 37.76], [0.64, 5.72, 35.71], [-0.94, 3.25, 35.58], [-2.97, 3.54, 33.39], [-1.36, 6.06, 33.39], [-0.02, 4.37, 30.92], [-1.77, 1.91, 31.01], [-0.39, 7.33, 28.67], [-1.91, 4.73, 28.53], [-1.15, 2.65, 26.19], [0.53, 5.16, 26.47], [-4.87, 7.53, 38.2], [-6.47, 5.01, 37.76], [-2.5, 7.74, 35.71], [-4.08, 5.27, 35.58], [-6.12, 5.55, 33.39], [-4.5, 8.07, 33.39], [-2.88, 6.39, 30.89], [-4.74, 4.03, 31.18], [-3.89, 8.98, 29.36], [-5.37, 6.44, 29.12], [-3.37, 6.83, 26.41], [-4.96, 4.25, 26.82], [-8.02, 9.55, 38.2], [-9.62, 7.03, 37.76], [-5.65, 9.76, 35.71], [-7.23, 7.29, 35.58], [-9.26, 7.57, 33.39], [-7.65, 10.09, 33.39], [-6.67, 7.92, 31.37], [-8.82, 5.72, 31.01], [-10.36, 6.61, 28.55], [-8.46, 8.82, 29.21], [-7.6, 6.03, 27.04], [-6.16, 8.84, 27.18], [-11.16, 11.57, 38.2], [-12.76, 9.04, 37.76], [-8.79, 11.78, 35.71], [-10.38, 9.3, 35.58], [-12.41, 9.59, 33.39], [-10.79, 12.11, 33.39], [-9.52, 10.64, 31.2], [-11.29, 8.18, 31.07], [-12.96, 8.73, 28.65], [-11.53, 11.38, 29.19], [-9.18, 8.22, 26.02], [-9.43, 11.08, 26.92]], "largest_force_eV_per_A": 0.063}, "notes_on_the_results": {"warnings": ["The joined cell has rearranged, moving an atom of In in HgIn by 3.3 Å, and another search could end elsewhere.", "Alone, the slab of HgIn has rearranged, moving an atom of In by 1.8 Å. Its bare levels are that slab's, and the work is measured against it.", "In the joined cell, through much of the slab of HgIn, some distances between neighbours have changed by about 0.4 Å beyond any strain, so it may no longer have the structure that is named."]}, "run_times": ["structure search with the learned potential PET-MAD and D3 (252 atoms): 924 s on 16 vCPUs (AMD EPYC).", "r²SCAN+rVV10 potentials and edges of a bulk crystal in our DFT code (12 atoms): 5 s on 16 vCPUs (AMD EPYC).", "HSE06 band edges of a bulk crystal in our DFT code (12 atoms): 9 s on 16 vCPUs (AMD EPYC).", "r²SCAN+rVV10 relaxation of a slab in our DFT code, 3 runs (60 to 252 atoms): 170 to 2,520 s each on 16 vCPUs (AMD EPYC).", "r²SCAN+rVV10 single point of a slab in our DFT code (252 atoms): 384 s on 60 vCPUs (Intel Xeon).", "r²SCAN+rVV10 single point of a slab in our DFT code, 2 runs (60 to 192 atoms): 96 to 248 s each on 16 vCPUs (AMD EPYC, Intel Xeon)."]}